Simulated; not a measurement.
{"series": "Adsorption of the chlorosilanes on hydroxylated monoclinic HfO₂(-111), with 2.3 terminal OH and 2.3 bridging OH per nm²", "what_changes": "the number of Cl", "about": "These values are gathered from the members' own records, and the series may have further members that aren't given here. A pair of members is compared in the methods that have both. The methods disagree on it if two put it in opposite orders, each by more than any stated margin, and it's otherwise too close to tell if one is within that margin. Signs are counted likewise. A percentage is null where the mean size is within the margin. Agreement between methods doesn't show that they're right.", "quantities": [{"quantity": "adsorption energy, in eV", "methods_and_checks": ["Plane-wave PAW DFT, with one adsorbate in a periodic slab's cell. A learned potential proposed the poses, r²SCAN+rVV10 relaxed the best, and the other functionals took its lowest structure, which they relaxed again on metals and left as it was elsewhere, so another form may be lower in them. Each value is for the lowest structure found in which the adsorbate stays whole, counted from the clean slab and the free adsorbate, and is negative for binding. A member that reacted in every start, or in effect in its lowest structure, is missing. Reactions weren't searched for and no barrier was calculated, so a member with no remark on a lower product may be only metastable too. Members can also differ in their cell, as each one's coverage shows, and unlike surfaces in their slab's thickness and in how fully they're ended."], "members": [{"member": "SiH4", "note": "0.8 per nm²; Si bonded to the surface's O at 1.71 Å; its class is unchecked against measurements", "r²SCAN+rVV10": -0.57, "rev-vdW-DF2": -0.28, "RPBE-D3": -0.11, "HSE06-D3": -0.71, "ωB97M-V": -0.48}, {"member": "SiH3Cl", "note": "0.8 per nm²; Cl bonded to the surface's Hf at 2.55 Å, with 1 Si–Cl bond much stretched; the search also met a lower product of a reaction, at -1.84 eV in r²SCAN+rVV10; its class is unchecked against measurements; its own record has a doubt", "r²SCAN+rVV10": -1.48, "rev-vdW-DF2": -1.15, "RPBE-D3": -0.97, "HSE06-D3": -1.62, "ωB97M-V": -1.47}, {"member": "SiCl4", "note": "0.8 per nm²; Cl bonded to the surface's Hf at 2.58 Å, hydrogen-bonded; the search also met a lower product of a reaction, at -2.70 eV in r²SCAN+rVV10; its class is unchecked against measurements; its own record has a doubt", "r²SCAN+rVV10": -1.46, "rev-vdW-DF2": -1.08, "RPBE-D3": -0.7, "HSE06-D3": -1.72, "ωB97M-V": -1.51}], "agreement": {"margin": 0.05, "all methods": {"on_each_member's_sign": {"agree": 3, "disagree": 0}, "on_each_pair's_order": {"agree": 2, "disagree": 1}}, "rev-vdW-DF2 against r²SCAN+rVV10": {"on_each_member's_sign": {"agree": 3, "disagree": 0}, "on_each_pair's_order": {"agree": 2, "disagree": 0, "too_close_to_tell": 1}, "mean_difference": 0.333, "mean_absolute_difference_as_percent_of_the_mean_size": 28.5, "mean_absolute_difference_in_changes_between_members_as_percent_of_their_mean_size": 9.9}, "RPBE-D3 against r²SCAN+rVV10": {"on_each_member's_sign": {"agree": 3, "disagree": 0}, "on_each_pair's_order": {"agree": 2, "disagree": 0, "too_close_to_tell": 1}, "mean_difference": 0.577, "mean_absolute_difference_as_percent_of_the_mean_size": 49.3, "mean_absolute_difference_in_changes_between_members_as_percent_of_their_mean_size": 33.0}, "HSE06-D3 against r²SCAN+rVV10": {"on_each_member's_sign": {"agree": 3, "disagree": 0}, "on_each_pair's_order": {"agree": 2, "disagree": 0, "too_close_to_tell": 1}, "mean_difference": -0.18, "mean_absolute_difference_as_percent_of_the_mean_size": 15.4, "mean_absolute_difference_in_changes_between_members_as_percent_of_their_mean_size": 13.2}, "ωB97M-V against r²SCAN+rVV10": {"on_each_member's_sign": {"agree": 3, "disagree": 0}, "on_each_pair's_order": {"agree": 2, "disagree": 0, "too_close_to_tell": 1}, "mean_difference": 0.0167, "mean_absolute_difference_as_percent_of_the_mean_size": 4.3, "mean_absolute_difference_in_changes_between_members_as_percent_of_their_mean_size": 15.4}}}]}